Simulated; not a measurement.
{"formula": "La3Si2O8F", "space_group": "C2/c", "property": "lattice thermal conductivity", "of": {"temperature_K": 300}, "method": {"name": "the phonons' Boltzmann equation with three-phonon, four-phonon and isotope scattering, and wave-like tunnelling between branches, on forces from r²SCAN", "program": "The DFT code, phono3py 4.13 and FourPhonon 1.3, with our own scripts for the force constants", "known_error": "In our test of r²SCAN near 300 K on 44 crystals that are bonded in three dimensions, it lay typically 13% above single crystals' measured values and 50% above polycrystals', and one in ten was off by a factor of 2."}, "notes": ["The crystal is taken as perfectly ordered, and any mixing of its elements on one kind of site, as in a solid solution, would usually lower the conductivity, and greatly if their masses differ widely.", "The conductivity is a mean over directions, for the perfect lattice as it is at 0 K, whether or not that survives to this temperature.", "The force constants were fitted to the forces in 70 randomly displaced supercells, with Born charges found by perturbation theory with r²SCAN.", "The strongest bonds set the cubic forces' share, which says little of a loosely held atom.", "The carriers' medians are weighted by the heat that each mode carries, and that of the free path needn't be the product of the other two. These medians follow whichever modes still carry the heat, so more scattering can raise them.", "Branches are counted from the lowest at each wavevector.", "The phonons' mesh has 210 wavevectors, and a listed mode's share of the heat is that of all its equivalent wavevectors together. The modes nearest Γ also stand for the longer waves that the mesh misses, so their shares, and those of the lowest frequencies, depend on the mesh.", "Tunnelling between branches is in the conductivity, and is left out of the shares of the heat and of the medians.", "An element's sites are numbered in the order in which the structure lists them.", "Wavevectors q are in the reciprocal axes of the conventional cell.", "The remaining notes are on the crystal's structure and ground state.", "The gap in r²SCAN is typically 20 to 30% too narrow, by our tests."], "structure": {"cell": {"a": 13.659, "b": 6.514, "c": 8.976, "beta": 96.99}, "sites": [["La", "4e", 0, 0.1039, 0.25], ["La", "8f", 0.1722, 0.4005, 0.6785], ["Si", "8f", 0.1595, 0.046, 0.0237], ["O", "8f", 0.0763, 0.1318, 0.5392], ["O", "8f", 0.1422, 0.2355, 0.1349], ["O", "8f", 0.1526, 0.1022, 0.8469], ["O", "8f", 0.2328, 0.443, 0.4223], ["F", "4e", 0, 0.4911, 0.25]], "relaxed_in": "r²SCAN", "starting_structure": "a guess, made by putting other elements into another crystal's structure, and relaxing or resizing it with learned potentials"}, "values": {"conductivity_W_per_m_K": 2.2, "conductivity_by_axis_W_per_m_K": {"a": 2.0, "b": 2.3, "c": 2.5}, "principal_conductivities_W_per_m_K": [1.9, 2.3, 2.5], "isotopically_pure_conductivity_W_per_m_K": 2.2, "conductivity_in_100_nm_grains_W_per_m_K": 1.8, "conductivity_by_axis_within_one_100_nm_grain_W_per_m_K": {"a": 1.7, "b": 1.7, "c": 2.0}, "frequency_below_which_heat_is_carried_in_100_nm_grains_cm-1": {"50%": 60, "90%": 376}, "percent_of_heat_by_the_lowest_three_branches_in_100_nm_grains": 62, "lattice_thermal_diffusivity_mm2_per_s": 1.0, "isochoric_heat_capacity_MJ_per_m3_K": 2.15, "heat_carriers": {"median_free_path_nm": 25, "median_speed_km_per_s": 2.7, "median_lifetime_ps": 7.1, "percent_of_heat_capacity_that_carries_half_the_heat": 0.54}, "frequency_below_which_heat_is_carried_cm-1": {"50%": 49, "90%": 277}, "percent_of_heat_by_frequency_cm-1": {"0 to 50": 51, "50 to 100": 26, "100 to 150": 7, "150 to 200": 4, "200 to 250": 2, "250 to 300": 1, "300 to 350": 2, "350 to 400": 1, "400 to 450": 1, "450 to 500": 2, "over 500": 4}, "percent_of_heat_by_branch": {"1": 21, "2": 27, "3": 23, "4": 2, "5": 1, "6": 1, "7 to 84": 26}, "modes_that_carry_the_most_heat": [{"branch": 3, "at": "q = (0, 1/7, 0)", "equivalent_wavevectors": 2, "frequency_cm-1": 45, "speed_km_per_s": 5.8, "lifetime_ps": 17, "percent_of_heat": 5.3}, {"branch": 3, "at": "q = (0, 0, 1/5)", "equivalent_wavevectors": 2, "frequency_cm-1": 44, "speed_km_per_s": 5.7, "lifetime_ps": 13, "percent_of_heat": 4.0}, {"branch": 2, "at": "q = (0, 1/7, 0)", "equivalent_wavevectors": 2, "frequency_cm-1": 23, "speed_km_per_s": 3.1, "lifetime_ps": 42, "percent_of_heat": 3.9}, {"branch": 2, "at": "q = (0, 0, 1/5)", "equivalent_wavevectors": 2, "frequency_cm-1": 24, "speed_km_per_s": 3.1, "lifetime_ps": 36, "percent_of_heat": 3.4}, {"branch": 3, "at": "q = (1/3, 1/7, 0)", "equivalent_wavevectors": 4, "frequency_cm-1": 60, "speed_km_per_s": 5.2, "lifetime_ps": 6.9, "percent_of_heat": 3.3}, {"branch": 3, "at": "q = (0, 1/7, 1/5)", "equivalent_wavevectors": 4, "frequency_cm-1": 62, "speed_km_per_s": 5.2, "lifetime_ps": 7.1, "percent_of_heat": 3.2}, {"branch": 3, "at": "q = (1/3, 0, 0)", "equivalent_wavevectors": 2, "frequency_cm-1": 41, "speed_km_per_s": 4.9, "lifetime_ps": 9.9, "percent_of_heat": 2.6}, {"branch": 2, "at": "q = (0, 1/7, 1/5)", "equivalent_wavevectors": 4, "frequency_cm-1": 32, "speed_km_per_s": 2.9, "lifetime_ps": 14, "percent_of_heat": 2.0}], "heat_capacity_weighted_anharmonic_linewidth_percent_of_frequency": 2.8, "cubic_forces_at_classical_thermal_displacements_percent_of_harmonic": 14, "four_phonon_percent_of_heat_carrying_phonons_scattering": 9, "tunnelling_percent_of_conductivity": 19}, "ground_state": {"method": "r²SCAN", "program": "dft", "energy_above_hull_meV_per_atom": 0, "magnetic_order": "none"}, "notes_on_the_results": {"notes": ["The direction of the lowest principal value lies 16° from the normal to b and c.", "The conductivity would be 9% higher without four-phonon scattering, and unchanged in the relaxation-time approximation.", "Our own correction for the longest sound waves, which phono3py's mesh samples poorly, gives 15% of the conductivity.", "The grains' walls are taken to scatter every phonon. The conductivity in grains includes 0.43 W/(m K) of tunnelling, which was calculated again with the walls' scattering added to the modes' widths. The values by axis within one grain include tunnelling.", "Tunnelling isn't calculated again for the mean values without four-phonon scattering and with one isotope of each element, but is held at 0.43 W/(m K).", "By the fitted force constants, the lowest optical mode at Γ is 74 cm⁻¹, with 89% of its kinetic energy on La (83% on La2); and the lowest mode of the waves that double the cell, at q = (0, 0, 1/2), is 53 cm⁻¹, moving the atoms mostly along a, with 72% of its kinetic energy on La (54% on La2 and 19% on La1) and 18% on O. A mode can be low because its atoms are heavy, so these shares needn't show which atom is held most loosely.", "A separate calculation of its harmonic spectrum, by frozen waves, found no imaginary mode at its own wavevectors."]}, "run_times": {"this_property": ["Drawing of randomly displaced supercells: 3 s on 4 vCPUs (Intel Xeon).", "r²SCAN single point, 70 runs: from 8 s (112 atoms, 2 k-points) to 45 s (140 atoms, 6 k-points) on 16 vCPUs (AMD EPYC), summing to 22 min.", "r²SCAN single point, 4 runs (84 atoms, 2 k-points): 21 to 22 s each on 4 vCPUs (AMD EPYC), summing to 86 s.", "r²SCAN DFPT permittivity and Born charges with their ground state (28 atoms, 30 k-points, further k-points of its own for the field's response): 28 s on 16 vCPUs (AMD EPYC).", "phono3py and FourPhonon, phonon Boltzmann transport with three-phonon scattering and randomly sampled four-phonon processes, after a fit of force constants to given forces (28 atoms, 210 three-phonon q-points): 8.5 min on 16 vCPUs (AMD EPYC).", "Together these used 8.3 vCPU-hours."]}}